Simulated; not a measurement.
{"property": "wetting of a surface by a metal: the energies of its first pseudomorphic layers", "metal": "Os", "substrate": "Mo(110)", "series": ["Whole layers on Mo(110), by the metal", "Whole layers of Os, by the substrate"], "slab": "The slab was cut from the bulk crystal, and its lowest 2 atoms are held. Its cell has 8 atoms.", "method": "Plane-wave PAW DFT, with a dipole correction, a 17×15 k-mesh and 0.15 eV of Gaussian smearing, from which the energies are extrapolated to none. r²SCAN+rVV10 (cutoff 570 eV) chose the structures. PBEsol (420 eV), rev-vdW-DF2 (420 eV) and RPBE (420 eV) relaxed those again wherever they give a value, with no wider search. Each of these has its own lattice constant. In the DFT code each final energy had a search for lower electronic states with collinear spins, which doesn't try every magnetic order. There is no spin–orbit, zero-point or thermal term, and no vibrations were calculated. The free atom is in each method's lowest state, which needn't be the real atom's.", "search": "Each layer has one atom in the face's smallest cell. It was relaxed from each deep hollow of the best stack so far. Each method then relaxed the best again from a shifted start with no symmetry, while the other places may be saddles. The buried layer began as the first, with its atom and the substrate's top one swapped. The face's smallest cell allows nothing with a longer period, such as a slightly denser or looser layer, a dislocation, a ripple, or an alloy or antiferromagnetic order within a layer, any of which could lie lower. The clean face is unreconstructed too, which favours wetting where the real one reconstructs.", "definitions": "A layer's energy is the best stack's with it less the best without it, for each atom, over the unstrained bulk metal. If the first is negative, a whole layer is lower than large islands on this bare surface, so the metal wets it in equilibrium. If it's positive, this pseudomorphic layer alone doesn't wet.", "known_errors": "This method missed our own mark against measurements. In r²SCAN+rVV10 the first layer's sign gave the observed growth in 29 of 35 pairs, and wrongly said 'wets' in 1 and 'does not wet' in 5, while guessing that metals alone are wetted gets 29. Most of the latter misses are cobalt's. Real growth needn't be in equilibrium, and no nitride or carbide was among those pairs. On twelve of their own faces, metals' layers, which should be zero, were within 0.04 eV of it (about 1% of their cohesive energies). The smallest cell can hold a layer that isn't stable. Growing a stack layer by layer can miss a lower one. ", "layers'_energies_over_the_bulk_metal_eV": {"layer 1": {"r²SCAN+rVV10": 0.32, "PBEsol": 0.31, "rev-vdW-DF2": 0.26, "RPBE": 0.23}, "layer 2": {"r²SCAN+rVV10": 0.62, "PBEsol": 0.59, "rev-vdW-DF2": 0.57, "RPBE": 0.57}, "layer 3": {"r²SCAN+rVV10": 0.44, "PBEsol": 0.42, "rev-vdW-DF2": 0.4, "RPBE": 0.4}}, "agreement_on_the_sign": {"layer 1": "all 4 methods agree", "layer 2": "all 4 methods agree", "layer 3": "all 4 methods agree"}, "first_layer's_change_of_the_surface_energy_J_per_m2": {"r²SCAN+rVV10": 0.73, "PBEsol": 0.72, "rev-vdW-DF2": 0.59, "RPBE": 0.52}, "first_layer's_binding_against_free_atoms_eV": {"r²SCAN+rVV10": 8.24, "PBEsol": 9.15, "rev-vdW-DF2": 8.45, "RPBE": 7.36}, "first_layer_buried_under_the_substrate's_top_layer_over_lying_on_it_eV": {"r²SCAN+rVV10": 0.31, "PBEsol": 0.28, "rev-vdW-DF2": 0.29, "RPBE": 0.33}, "free_atom's_unpaired_electrons": {"r²SCAN+rVV10": 4.0, "PBEsol": 4.0, "rev-vdW-DF2": 4.0, "RPBE": 4.0}, "bulk_metal_cohesive_energy_eV": {"r²SCAN+rVV10": 8.56, "PBEsol": 9.46, "rev-vdW-DF2": 8.71, "RPBE": 7.59}, "in_r²SCAN+rVV10": {"surface_cell_ang": [[2.722, 0.0], [1.815, 2.566]], "bulk_metal": "hcp, with a = 2.731 Å and c = 4.309 Å", "principal_strains_of_the_layers_percent": {"against its own hcp (0001)": [15.1, -6.0], "against bcc (110) at the same volume per atom": [3.7, 3.7]}, "clean_slab": {"work_function_eV": 4.72}, "with 1 layer": {"neighbours_beneath_from_the_first_layer_up": ["1 Mo at 2.61 Å and 2 Mo at 2.63 Å"], "bader_charges_from_the_first_layer_up_e": [-0.4], "Hirshfeld_moments_from_the_first_layer_up_muB": [0.0], "top_layer's_d_band_centre_within_-10_to_8_eV_of_the_Fermi_level_eV": -1.39, "work_function_eV": 4.79, "atoms_ang": ["Mo 0.000 0.000 2.000", "Mo 0.907 1.283 4.223", "Mo 0.000 -0.002 6.449", "Mo 0.906 1.280 8.674", "Mo -0.005 -0.003 10.901", "Mo 0.903 1.279 13.123", "Mo 0.008 -0.015 15.346", "Mo 0.938 1.252 17.588", "Os 1.377 2.866 19.613"]}, "with 2 layers": {"neighbours_beneath_from_the_first_layer_up": ["2 Mo at 2.69 Å and 1 Mo at 2.87 Å", "1 Os at 2.55 Å, 1 Os at 2.62 Å and 1 Os at 2.63 Å"], "bader_charges_from_the_first_layer_up_e": [-0.2, -0.09], "Hirshfeld_moments_from_the_first_layer_up_muB": [0.0, 0.0], "top_layer's_d_band_centre_within_-10_to_8_eV_of_the_Fermi_level_eV": -1.73, "work_function_eV": 5.22, "atoms_ang": ["Mo 0.000 0.000 2.000", "Mo 0.907 1.283 4.223", "Mo 0.000 -0.001 6.449", "Mo 0.908 1.281 8.673", "Mo 0.001 -0.004 10.899", "Mo 0.910 1.278 13.126", "Mo 0.006 -0.009 15.344", "Mo 0.907 1.278 17.570", "Os 1.543 2.753 19.726", "Os 2.977 3.663 21.727"]}, "with 3 layers": {"neighbours_beneath_from_the_first_layer_up": ["2 Mo at 2.68 Å and 1 Mo at 2.90 Å", "1 Os at 2.62 Å and 2 Os at 2.69 Å", "1 Os at 2.56 Å and 2 Os at 2.63 Å, and straight above Os at a depth of 4.09 Å"], "top_layer's_other_places_over_this_one_eV": {"1 Os at 2.59 Å and 2 Os at 2.63 Å": 0.33}, "bader_charges_from_the_first_layer_up_e": [-0.32, 0.11, -0.09], "Hirshfeld_moments_from_the_first_layer_up_muB": [0.0, 0.0, 0.0], "top_layer's_d_band_centre_within_-10_to_8_eV_of_the_Fermi_level_eV": -1.74, "work_function_eV": 5.21, "atoms_ang": ["Mo 0.000 0.000 2.000", "Mo 0.907 1.283 4.223", "Mo 0.002 0.001 6.448", "Mo 0.911 1.285 8.674", "Mo 0.005 0.002 10.899", "Mo 0.915 1.284 13.123", "Mo 0.013 -0.002 15.344", "Mo 0.920 1.281 17.566", "Os 1.604 2.724 19.720", "Os 3.034 3.638 21.805", "Os 6.143 5.289 23.810"]}, "with the buried layer": {"top_atoms_ang": ["Mo 0.919 1.275 13.121", "Mo 0.004 -0.003 15.348", "Os 0.682 1.442 17.505", "Mo 2.096 2.369 19.581"]}}, "run_times": ["r²SCAN+rVV10 relaxation of a bulk metal in the DFT code, 2 runs (1 to 2 atoms): 9 to 18 s each on 8 vCPUs (AMD EPYC).", "r²SCAN+rVV10 relaxation of a clean slab (8 atoms): 81 s on 16 vCPUs (AMD EPYC).", "r²SCAN+rVV10 relaxation of whole layers, with the search for lower states, in the DFT code, 11 runs (9 to 11 atoms): 335 to 585 s each on 8 vCPUs (AMD EPYC).", "r²SCAN+rVV10 relaxation of whole layers from a shifted start, with no symmetry, in the DFT code, 4 runs (9 to 11 atoms): 72 to 148 s each on 8 vCPUs (AMD EPYC).", "PBEsol relaxation of a bulk metal in the DFT code, 2 runs (1 to 2 atoms): 7 to 9 s each on 8 vCPUs (AMD EPYC).", "PBEsol relaxation of a clean slab (8 atoms): 17 s on 16 vCPUs (AMD EPYC).", "PBEsol relaxation of whole layers, with the search for lower states, in the DFT code, 4 runs (9 to 11 atoms): 95 to 177 s each on 8 vCPUs (AMD EPYC).", "PBEsol relaxation of whole layers from a shifted start, with no symmetry, in the DFT code, 4 runs (9 to 11 atoms): 43 to 78 s each on 8 vCPUs (AMD EPYC).", "rev-vdW-DF2 relaxation of a bulk metal in the DFT code, 2 runs (1 to 2 atoms): 7 to 17 s each on 8 vCPUs (AMD EPYC).", "rev-vdW-DF2 relaxation of a clean slab (8 atoms): 16 s on 16 vCPUs (AMD EPYC).", "rev-vdW-DF2 relaxation of whole layers, with the search for lower states, in the DFT code, 4 runs (9 to 11 atoms): 121 to 164 s each on 8 vCPUs (AMD EPYC).", "rev-vdW-DF2 relaxation of whole layers from a shifted start, with no symmetry, in the DFT code, 4 runs (9 to 11 atoms): 62 to 87 s each on 8 vCPUs (AMD EPYC).", "RPBE relaxation of a bulk metal in the DFT code, 2 runs (1 to 2 atoms): 7 to 9 s each on 8 vCPUs (AMD EPYC).", "RPBE relaxation of a clean slab (8 atoms): 15 s on 16 vCPUs (AMD EPYC).", "RPBE relaxation of whole layers, with the search for lower states, in the DFT code, 4 runs (9 to 11 atoms): 107 to 179 s each on 8 vCPUs (AMD EPYC).", "RPBE relaxation of whole layers from a shifted start, with no symmetry, in the DFT code, 4 runs (9 to 11 atoms): 35 to 83 s each on 8 vCPUs (AMD EPYC).", "r²SCAN+rVV10 single point of a clean slab, with the search for lower states, in the DFT code (8 atoms): 99 s on 16 vCPUs (AMD EPYC).", "r²SCAN+rVV10 states of a free atom in the DFT code (1 atoms): 363 s on 8 vCPUs (AMD EPYC).", "PBEsol single point of a clean slab, with the search for lower states, in the DFT code (8 atoms): 32 s on 16 vCPUs (AMD EPYC).", "PBEsol states of a free atom in the DFT code (1 atoms): 23 s on 8 vCPUs (AMD EPYC).", "rev-vdW-DF2 single point of a clean slab, with the search for lower states, in the DFT code (8 atoms): 39 s on 16 vCPUs (AMD EPYC).", "rev-vdW-DF2 states of a free atom in the DFT code (1 atoms): 43 s on 8 vCPUs (AMD EPYC).", "RPBE single point of a clean slab, with the search for lower states, in the DFT code (8 atoms): 37 s on 16 vCPUs (AMD EPYC).", "RPBE states of a free atom in the DFT code (1 atoms): 55 s on 8 vCPUs (AMD EPYC)."]}